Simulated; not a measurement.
{"series": "Wet etching by HF₂⁻ with NH₄⁺, with 3 further water molecules: Ge–H, with H or SiH₃ on the centre", "what_changes": "the number of SiH₃ groups on the centre", "about": "These values are gathered from the members' own records, and the series may have further members that aren't given here. A pair of members is compared in the methods that have both. The methods disagree on it if two put it in opposite orders, each by more than any stated margin, and it's otherwise too close to tell if one is within that margin. Signs are counted likewise. A percentage is null where the mean size is within the margin. Agreement between methods doesn't show that they're right.", "quantities": [{"quantity": "the free-energy barrier at 25 °C, in kJ/mol, as the largest rise from the separate reactants, their complex or an intermediate", "methods_and_checks": ["Each cluster is a free molecule, whose name gives the bond that breaks after a dash, or as atoms 1 and 2 of its SMILES, and one step's rate isn't a film's etch rate. The functionals' values are def2-TZVPD single points by PySCF 2.15.1, in SMD water unless another continuum is named, on B3LYP-D4's structures, which a learned potential proposed, and with B3LYP-D4's vibrations. Any CCSD(T) is Psi4 1.11's DLPNO, with MP2's correction to the basis limit and ωB97M-V's solvation. The separate reactants are the cluster alone, and the etchant with its waters, each at 1 mol/L but for water, which is pure. Every method's barrier is along the path whose top is the lowest found by ωB97M-V, though it may start from a minimum beside that path, and every method's highest free energy is on that same path, which needn't be the lowest by the other methods. These calculations missed their check against measurements. ωB97M-V's barriers are 13 kJ/mol (17%) off on average for molecules in water, and order 49 of 53 clearly different pairs rightly, but its differences are about as far off as the measured ones are large. Against films' etch rates it's 27 kJ/mol (30%) off for Si, Ge and their compounds, and 44 (54%) too low for metals' oxides. It orders only 24 of 35 clear pairs of films rightly, and wrongly makes nitride faster than silica in dilute HF, and Ge slower than Si in H₂O₂.", "The etchant's parts start together, and the cost of bringing them together from a dilute bath is left out."], "members": [{"member": "GeH₃–H", "note": "Direct. Its zero leaves out the coming together of HF₂⁻ and NH₄⁺ from a dilute bath, whose free energy is +11 kJ/mol by ωB97M-V at 1 mol/L, from three waters round each.", "ωB97M-V": 127.5, "PBE0-D3(BJ)": 121.5, "r²SCAN-D4": 114.8, "LC-ωPBE-D3(BJ)": 130.9, "CCSD(T)": 144.1, "ωB97M-V in C-PCM": 129.7}, {"member": "GeH₂(SiH₃)–H", "note": "Direct. Its zero leaves out the coming together of HF₂⁻ and NH₄⁺ from a dilute bath, whose free energy is +11 kJ/mol by ωB97M-V at 1 mol/L, from three waters round each.", "ωB97M-V": 131.4, "PBE0-D3(BJ)": 127.4, "r²SCAN-D4": 119.7, "LC-ωPBE-D3(BJ)": 135.4, "ωB97M-V in C-PCM": 134.2}, {"member": "GeH(SiH₃)₂–H", "note": "Direct. Its zero leaves out the coming together of HF₂⁻ and NH₄⁺ from a dilute bath, whose free energy is +11 kJ/mol by ωB97M-V at 1 mol/L, from three waters round each.", "ωB97M-V": 132.9, "PBE0-D3(BJ)": 132.1, "r²SCAN-D4": 119.6, "LC-ωPBE-D3(BJ)": 138.7, "ωB97M-V in C-PCM": 139.8}, {"member": "Ge(SiH₃)₃–H", "note": "Direct. Its zero leaves out the coming together of HF₂⁻ and NH₄⁺ from a dilute bath, whose free energy is +11 kJ/mol by ωB97M-V at 1 mol/L, from three waters round each.", "ωB97M-V": 135.4, "PBE0-D3(BJ)": 136.7, "r²SCAN-D4": 125.0, "LC-ωPBE-D3(BJ)": 139.4, "ωB97M-V in C-PCM": 143.8}], "agreement": {"margin": 4.0, "all methods": {"on_each_member's_sign": {"agree": 4, "disagree": 0}, "on_each_pair's_order": {"agree": 2, "disagree": 0, "too_close_to_tell": 4}}, "PBE0-D3(BJ) against ωB97M-V": {"on_each_member's_sign": {"agree": 4, "disagree": 0}, "on_each_pair's_order": {"agree": 2, "disagree": 0, "too_close_to_tell": 4}, "mean_difference": -2.38, "mean_absolute_difference_as_percent_of_the_mean_size": 2.3, "mean_absolute_difference_in_changes_between_members_as_percent_of_their_mean_size": 99.6}, "r²SCAN-D4 against ωB97M-V": {"on_each_member's_sign": {"agree": 4, "disagree": 0}, "on_each_pair's_order": {"agree": 2, "disagree": 0, "too_close_to_tell": 4}, "mean_difference": -12.0, "mean_absolute_difference_as_percent_of_the_mean_size": 9.1, "mean_absolute_difference_in_changes_between_members_as_percent_of_their_mean_size": 38.5}, "LC-ωPBE-D3(BJ) against ωB97M-V": {"on_each_member's_sign": {"agree": 4, "disagree": 0}, "on_each_pair's_order": {"agree": 2, "disagree": 0, "too_close_to_tell": 4}, "mean_difference": 4.3, "mean_absolute_difference_as_percent_of_the_mean_size": 3.3, "mean_absolute_difference_in_changes_between_members_as_percent_of_their_mean_size": 28.6}, "ωB97M-V in C-PCM against ωB97M-V": {"on_each_member's_sign": {"agree": 4, "disagree": 0}, "on_each_pair's_order": {"agree": 2, "disagree": 0, "too_close_to_tell": 4}, "mean_difference": 5.07, "mean_absolute_difference_as_percent_of_the_mean_size": 3.9, "mean_absolute_difference_in_changes_between_members_as_percent_of_their_mean_size": 90.1}}}, {"quantity": "the path's highest free energy above the separate reactants at 25 °C, in kJ/mol", "methods_and_checks": ["Each cluster is a free molecule, whose name gives the bond that breaks after a dash, or as atoms 1 and 2 of its SMILES, and one step's rate isn't a film's etch rate. The functionals' values are def2-TZVPD single points by PySCF 2.15.1, in SMD water unless another continuum is named, on B3LYP-D4's structures, which a learned potential proposed, and with B3LYP-D4's vibrations. Any CCSD(T) is Psi4 1.11's DLPNO, with MP2's correction to the basis limit and ωB97M-V's solvation. The separate reactants are the cluster alone, and the etchant with its waters, each at 1 mol/L but for water, which is pure. Every method's barrier is along the path whose top is the lowest found by ωB97M-V, though it may start from a minimum beside that path, and every method's highest free energy is on that same path, which needn't be the lowest by the other methods. These calculations missed their check against measurements. ωB97M-V's barriers are 13 kJ/mol (17%) off on average for molecules in water, and order 49 of 53 clearly different pairs rightly, but its differences are about as far off as the measured ones are large. Against films' etch rates it's 27 kJ/mol (30%) off for Si, Ge and their compounds, and 44 (54%) too low for metals' oxides. It orders only 24 of 35 clear pairs of films rightly, and wrongly makes nitride faster than silica in dilute HF, and Ge slower than Si in H₂O₂.", "The etchant's parts start together, and the cost of bringing them together from a dilute bath is left out."], "members": [{"member": "GeH₃–H", "ωB97M-V": 127.5, "PBE0-D3(BJ)": 121.5, "r²SCAN-D4": 114.8, "LC-ωPBE-D3(BJ)": 130.9, "CCSD(T)": 144.1, "ωB97M-V in C-PCM": 129.7}, {"member": "GeH₂(SiH₃)–H", "ωB97M-V": 131.4, "PBE0-D3(BJ)": 127.4, "r²SCAN-D4": 119.7, "LC-ωPBE-D3(BJ)": 135.4, "ωB97M-V in C-PCM": 134.2}, {"member": "GeH(SiH₃)₂–H", "ωB97M-V": 132.9, "PBE0-D3(BJ)": 132.1, "r²SCAN-D4": 119.6, "LC-ωPBE-D3(BJ)": 138.7, "ωB97M-V in C-PCM": 139.8}, {"member": "Ge(SiH₃)₃–H", "ωB97M-V": 135.4, "PBE0-D3(BJ)": 136.7, "r²SCAN-D4": 125.0, "LC-ωPBE-D3(BJ)": 139.4, "ωB97M-V in C-PCM": 143.8}], "agreement": {"margin": 4.0, "all methods": {"on_each_member's_sign": {"agree": 4, "disagree": 0}, "on_each_pair's_order": {"agree": 2, "disagree": 0, "too_close_to_tell": 4}}, "PBE0-D3(BJ) against ωB97M-V": {"on_each_member's_sign": {"agree": 4, "disagree": 0}, "on_each_pair's_order": {"agree": 2, "disagree": 0, "too_close_to_tell": 4}, "mean_difference": -2.38, "mean_absolute_difference_as_percent_of_the_mean_size": 2.3, "mean_absolute_difference_in_changes_between_members_as_percent_of_their_mean_size": 99.6}, "r²SCAN-D4 against ωB97M-V": {"on_each_member's_sign": {"agree": 4, "disagree": 0}, "on_each_pair's_order": {"agree": 2, "disagree": 0, "too_close_to_tell": 4}, "mean_difference": -12.0, "mean_absolute_difference_as_percent_of_the_mean_size": 9.1, "mean_absolute_difference_in_changes_between_members_as_percent_of_their_mean_size": 38.5}, "LC-ωPBE-D3(BJ) against ωB97M-V": {"on_each_member's_sign": {"agree": 4, "disagree": 0}, "on_each_pair's_order": {"agree": 2, "disagree": 0, "too_close_to_tell": 4}, "mean_difference": 4.3, "mean_absolute_difference_as_percent_of_the_mean_size": 3.3, "mean_absolute_difference_in_changes_between_members_as_percent_of_their_mean_size": 28.6}, "ωB97M-V in C-PCM against ωB97M-V": {"on_each_member's_sign": {"agree": 4, "disagree": 0}, "on_each_pair's_order": {"agree": 2, "disagree": 0, "too_close_to_tell": 4}, "mean_difference": 5.07, "mean_absolute_difference_as_percent_of_the_mean_size": 3.9, "mean_absolute_difference_in_changes_between_members_as_percent_of_their_mean_size": 90.1}}}]}